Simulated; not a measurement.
{"material": "Amm2 KNbO₃(010) on P-4m2 CdZnTe₂(100) [zincblende (110)]", "family": "junctions of semiconductors and insulators", "design": {"substrate": "CdZnTe2", "film": "KNbO3", "fit": 1}, "method": "One abrupt interface between two stoichiometric slabs in vacuum, at 0 K, with the film strained to the substrate. Indices are on the axes of each space group's standard setting. Each crystal was relaxed beforehand in r²SCAN+rVV10 in VASP. The learned potential PET-MAD ranked its faces and endings, and with D3 chose the arrangement, and but for magnetic metals and some other magnets set the film's thinning and inner displacements and each slab's far face, which DFT holds as they are. r²SCAN+rVV10 in our DFT code (PAW, 480 eV, dipole correction) relaxed up to 6 Å on each side of the interface, and the same atoms of each slab alone, for up to three pairs of endings. The values are those of the pair with the highest work of separation less the cost of its two cuts, which is the potential's less what the bare slabs gain in DFT. Band edges are those of the unstrained bulk crystals in HSE06, plus any spin–orbit shift from r²SCAN in VASP, lined up by the atoms' potentials in each slab's middle, and followed to the interface along any field there.", "check_against_measurements": {"summary": "The valence offsets were compared with published measurements on 103 pairs, whatever face was measured, and the conduction offsets on 40, many of them derived from measured gaps. They were 0.91 and 0.93 eV off (root mean square). Half of the valence offsets were within 0.38 eV, but 19 missed by over 1 eV, and the worst by 3.9 eV. Sorted afterwards, those with a face that is said to be made neutral by a partly filled plane, or with a warning of a field, did no better than predicting no change, and those with a gap of over 6 eV were about 1.2 eV off. The work and the dipole are unchecked. About a fifth of the library was added after this comparison: most of its magnets, ordered alloys and semimetals, every crystal of over 24 atoms, and those with Pr, Nd or a noble gas.", "properties": {"valence offset": {"bar": "missed, with a mean error in a change of 0.92 eV, against a bar of 0.35 and 1.76 for predicting no change", "least_change_taken_as_resolved": "0.95 eV"}, "conduction offset": {"bar": "missed, with a mean error in a change of 0.70 eV, against a bar of 0.35 and 1.42 for predicting no change", "least_change_taken_as_resolved": "0.95 eV"}}}, "warnings": ["Under this face, CdZnTe₂'s ordered cell has planes with unlike shares of Cd and Zn, where a random alloy's are alike. So its bare levels and the values belong to this ordering and ending, and needn't be the alloy's.", "CdZnTe₂ is a small ordered cell, which stands for a crystal whose mixed atoms are usually disordered. Its gap and band edges may differ from a random one's by a few tenths of an eV.", "Nothing tests how far the two crystals would react in time, or whether this interface could be grown. Other faces, endings or oxygen contents can give very different values."], "caution": "Some of these results are doubtful; see the notes after them.", "substrate": {"formula": "CdZnTe2", "space_group": "P-4m2", "lattice_lengths_A": [4.431, 4.431, 6.381], "face": "(100)", "cells_in_the_ending": 1, "outer_planes_before_relaxing": "ZnTe, CdTe at 2.2 Å", "on_the_relaxed_bare_face": "each element's outermost atom lies at a depth of 0.0 Å for Te, 0.8 Å for Zn and 2.3 Å for Cd", "hse06_gap_eV": 1.53, "r2scan_rvv10_gap_without_spin_orbit_coupling_eV": 1.36, "spin_orbit_coupling_included": true, "bare_ionisation_energy_eV": 5.42, "bare_electron_affinity_eV": 3.89}, "film": {"formula": "KNbO3", "space_group": "Amm2", "lattice_lengths_A": [3.965, 5.683, 5.701], "face": "(010)", "cells_in_the_ending": 1, "outer_planes_before_relaxing": "O, KNbO at 1.4 Å, O₂ at 2.8 Å (the cut goes through a plane of O₂, and leaves it partly filled, with O)", "on_the_relaxed_bare_face": "each element's outermost atom lies at a depth of 0.0 Å for K, 0.7 Å for O and 2.1 Å for Nb", "note": "The lattice lengths are the unstrained crystal's, and the bare levels the strained film's.", "hse06_gap_eV": 3.29, "r2scan_rvv10_gap_without_spin_orbit_coupling_eV": 2.38, "spin_orbit_coupling_included": true, "bare_ionisation_energy_eV": 6.61, "bare_electron_affinity_eV": 3.32}, "fit": "4 cells of KNbO₃(010) on 3 of CdZnTe₂(100), with [100] along [011], in 84.8 Å² and 200 atoms; the film is strained by −1.8% and −4.5% in the plane and +2.5% along its normal", "values": {"valence_offset_eV": -2.83, "conduction_offset_eV": -1.06, "work_of_separation_J_per_m2": 0.44, "shortest_distance_across_A": 1.94, "interface_dipole_eV": -1.63, "alignment": "staggered (type II), with the lower conduction edge in KNbO₃ and the higher valence edge in CdZnTe₂"}, "standard_errors": {}, "definitions": {"valence_offset_eV": "The film's valence edge less the substrate's.", "conduction_offset_eV": "The film's conduction edge less the substrate's.", "work_of_separation_J_per_m2": "The energy to part the interface into two relaxed slabs, with the film still strained.", "shortest_distance_across_A": "The shortest distance between an atom of the substrate and one of the film.", "interface_dipole_eV": "How far joining raises the film's levels against the substrate's, from where a common vacuum level puts them."}, "search": ["the learned potential PET-MAD, with D3's dispersion, relaxed 32 placings of 2 pairs of endings, and has a work of separation of 0.48 J/m² for this one", "CdZnTe₂ ends, before relaxing and in one cell of its face, in ZnTe, CdTe at 2.2 Å", "KNbO₃ ends, before relaxing and in one cell of its face, in O, KNbO at 1.4 Å, O₂ at 2.8 Å (the cut goes through a plane of O₂, and leaves it partly filled, with O)", "CdZnTe₂'s indices are on its ordered cell's axes, and its (100) is the (110) face of its parent zincblende"], "other_endings": ["in the same DFT with CdZnTe₂ ending in CdTe, ZnTe at 2.2 Å, which ranks 0.07 J/m² behind: valence offset −2.84 eV, conduction offset −1.08 eV, dipole −1.55 eV and work of separation 0.37 J/m², with a bare ionisation energy of 5.32 eV for CdZnTe₂ and O–Cd nearest across (its joined cell's furthest atom, of O, moved 2.21 Å; less sure, for a rearranged joined cell, a rearranged bare slab and the start of a reaction or of mixing)"], "bonding": "shortest distance across 1.94 Å (O–Zn, the film's atom first); contacts within 1.17 times their covalent radii and 0.7 Å of both atoms' shortest: O–Zn 2.4 per nm² at 1.94–1.98 Å, K–Te 5.9 per nm² at 3.31–3.73 Å", "structure": {"cell_A": [[4.431, 6.381, 0.0], [-8.861, 6.381, 0.0], [0.0, 0.0, 56.0]], "symbols": "Cd Te Zn Te Cd Te Zn Te Cd Te Zn Te Cd Te Zn Te Cd Te Zn Te Cd Te Zn Te Cd Te Zn Te Cd Te Zn Te Cd Te Zn Te Cd Te Zn Te Cd Te Zn Te Cd Te Zn Te Cd Te Zn Te Cd Te Zn Te Cd Te Zn Te O K Nb O O O K Nb O O O K Nb O O O K Nb O O O K Nb O O O K Nb O O O K Nb O O O K Nb O O O K Nb O O O K Nb O O O K Nb O O O K Nb O O O K Nb O O O K Nb O O O K Nb O O O K Nb O O O K Nb O O O K Nb O O O K Nb O O O K Nb O O O K Nb O O O K Nb O O O K Nb O O O K Nb O O O K Nb O O O K Nb O O O K Nb O O O K Nb O O", "substrate_atoms": 60, "positions_from_the_learned_potential_A": [[-4.43, 5.92, 7.64], [-2.22, 10.85, 6.92], [-2.22, 9.61, 9.23], [-4.43, 8.13, 9.29], [-4.43, 6.38, 11.49], [-2.22, 11.03, 11.49], [-2.22, 9.57, 13.71], [-4.43, 8.11, 13.71], [-4.43, 6.38, 15.92], [-2.22, 11.03, 15.92], [-2.22, 9.57, 18.14], [-4.43, 8.11, 18.14], [-4.43, 6.38, 20.35], [-2.22, 11.03, 20.35], [-2.2, 9.54, 22.51], [-4.41, 8.08, 22.61], [-4.31, 6.4, 24.93], [-6.64, 4.85, 24.54], [-2.27, 9.3, 26.18], [-4.32, 8.13, 27.15], [-4.43, 12.3, 7.64], [2.21, 4.46, 6.92], [2.21, 3.23, 9.23], [-0.0, 1.75, 9.29], [0.0, 0.0, 11.49], [2.22, 4.65, 11.49], [2.22, 3.19, 13.71], [0.0, 1.73, 13.71], [0.0, 0.0, 15.92], [2.22, 4.65, 15.92], [2.22, 3.19, 18.14], [0.0, 1.73, 18.14], [0.0, 0.0, 20.35], [2.22, 4.65, 20.35], [-6.62, 9.56, 22.59], [-0.01, 1.75, 22.56], [4.35, 6.44, 24.82], [2.22, 4.62, 24.81], [-6.6, 9.49, 27.0], [0.11, 1.57, 27.14], [-0.0, 5.92, 7.64], [-2.22, 4.46, 6.92], [-2.22, 3.23, 9.23], [-0.0, 8.13, 9.29], [0.0, 6.38, 11.49], [-2.22, 4.65, 11.49], [-2.22, 3.19, 13.71], [-0.0, 8.11, 13.71], [0.0, 6.38, 15.92], [-2.22, 4.65, 15.92], [-2.22, 3.19, 18.14], [-0.0, 8.11, 18.14], [0.0, 6.38, 20.35], [-2.22, 4.65, 20.35], [-2.24, 3.19, 22.58], [-0.0, 8.08, 22.55], [-0.02, 6.3, 24.76], [-2.21, 4.56, 24.84], [-2.23, 2.89, 26.93], [-0.16, 8.07, 26.85], [-2.35, 2.73, 49.08], [-4.54, 6.71, 48.07], [-3.29, 3.38, 47.73], [-2.52, 5.22, 47.87], [-2.4, 2.75, 46.26], [-4.67, 4.38, 46.4], [-2.32, 5.07, 44.85], [-5.55, 5.01, 44.88], [-0.19, 3.54, 44.85], [-4.57, 4.32, 43.44], [-2.36, 2.73, 43.42], [-4.53, 6.65, 41.97], [-3.36, 3.37, 41.97], [-2.41, 5.13, 41.97], [-2.36, 2.72, 40.53], [-4.58, 4.32, 40.5], [-2.31, 5.05, 39.06], [-5.58, 4.96, 39.06], [-0.19, 3.53, 39.06], [-4.57, 4.32, 37.61], [-2.36, 2.73, 37.59], [-4.53, 6.65, 36.14], [-3.36, 3.37, 36.15], [-2.41, 5.13, 36.14], [-2.34, 2.7, 34.72], [-4.54, 4.3, 34.62], [-2.33, 5.05, 33.28], [-5.58, 5.01, 33.24], [-0.15, 3.51, 33.25], [-4.7, 4.28, 31.68], [-2.32, 2.72, 31.77], [-4.5, 6.75, 30.3], [-3.35, 3.42, 30.46], [-2.52, 5.25, 30.43], [-2.5, 3.1, 28.85], [-6.78, 5.92, 49.08], [-0.11, 3.52, 48.07], [-7.72, 6.57, 47.73], [-6.95, 8.41, 47.87], [-6.83, 5.94, 46.26], [-0.24, 1.19, 46.4], [-6.75, 8.26, 44.85], [-1.12, 1.82, 44.88], [-4.62, 6.73, 44.85], [-0.14, 1.13, 43.44], [-6.79, 5.92, 43.42], [-0.1, 3.46, 41.97], [-7.79, 6.56, 41.97], [-6.84, 8.32, 41.97], [-6.79, 5.91, 40.53], [-0.15, 1.13, 40.5], [-6.74, 8.24, 39.06], [-1.15, 1.77, 39.06], [-4.62, 6.72, 39.06], [-0.14, 1.13, 37.61], [-6.79, 5.92, 37.59], [-0.1, 3.46, 36.14], [-7.79, 6.56, 36.15], [-6.84, 8.32, 36.14], [-6.74, 5.9, 34.72], [-0.1, 1.08, 34.63], [-6.72, 8.24, 33.22], [-1.08, 1.75, 33.19], [-4.59, 6.7, 33.15], [-0.17, 1.12, 31.73], [-6.85, 5.88, 31.88], [-0.12, 3.33, 30.06], [-7.61, 6.48, 30.3], [-6.77, 8.24, 30.33], [-6.54, 5.7, 29.12], [-0.14, 5.92, 49.08], [-2.32, 9.9, 48.07], [-1.08, 6.57, 47.73], [-0.31, 8.41, 47.87], [-0.19, 5.94, 46.26], [-2.45, 7.57, 46.4], [-0.11, 8.26, 44.85], [-3.34, 8.2, 44.88], [2.03, 6.73, 44.85], [-2.36, 7.51, 43.44], [-0.15, 5.92, 43.42], [-2.31, 9.84, 41.97], [-1.15, 6.56, 41.97], [-0.19, 8.32, 41.97], [-0.14, 5.91, 40.53], [-2.36, 7.51, 40.5], [-0.1, 8.24, 39.06], [-3.36, 8.15, 39.06], [2.02, 6.72, 39.06], [-2.36, 7.51, 37.61], [-0.15, 5.92, 37.59], [-2.31, 9.84, 36.14], [-1.15, 6.56, 36.15], [-0.19, 8.32, 36.14], [-0.1, 5.86, 34.73], [-2.33, 7.46, 34.6], [-0.08, 8.26, 33.27], [-3.34, 8.22, 33.17], [2.05, 6.69, 33.27], [-2.35, 7.62, 31.73], [-0.18, 5.91, 31.95], [-2.39, 9.68, 29.96], [-1.01, 6.5, 30.43], [-0.18, 8.32, 30.24], [-0.14, 5.69, 29.13], [-4.57, 9.11, 49.08], [2.11, 6.71, 48.07], [-5.51, 9.76, 47.73], [-4.74, 11.6, 47.87], [-4.62, 9.13, 46.26], [1.98, 4.38, 46.4], [-4.54, 11.45, 44.85], [1.09, 5.01, 44.88], [-2.4, 9.92, 44.85], [2.07, 4.32, 43.44], [-4.58, 9.11, 43.42], [2.12, 6.65, 41.97], [-5.58, 9.75, 41.97], [-4.62, 11.51, 41.97], [-4.57, 9.1, 40.53], [2.07, 4.32, 40.5], [-4.53, 11.43, 39.06], [1.07, 4.96, 39.06], [-2.41, 9.91, 39.06], [2.07, 4.32, 37.61], [-4.58, 9.11, 37.59], [2.12, 6.65, 36.14], [-5.58, 9.75, 36.15], [-4.62, 11.51, 36.14], [-4.59, 9.07, 34.69], [2.1, 4.28, 34.65], [-4.53, 11.43, 33.22], [1.03, 5.03, 33.34], [-2.4, 9.92, 33.31], [1.96, 4.35, 31.7], [-4.53, 9.13, 31.62], [2.18, 6.63, 29.11], [-5.8, 9.98, 30.43], [-4.62, 11.54, 30.23], [2.37, 3.96, 28.72]], "relaxed_positions_A": [[-4.43, 5.92, 7.64], [-2.22, 10.85, 6.92], [-2.22, 9.61, 9.23], [-4.43, 8.13, 9.29], [-4.43, 6.38, 11.49], [-2.22, 11.03, 11.49], [-2.22, 9.57, 13.71], [-4.43, 8.11, 13.71], [-4.43, 6.38, 15.92], [-2.22, 11.03, 15.92], [-2.22, 9.57, 18.14], [-4.43, 8.11, 18.14], [-4.43, 6.38, 20.35], [-2.22, 11.03, 20.35], [-2.19, 9.54, 22.5], [-4.39, 8.07, 22.63], [-4.29, 6.42, 24.96], [-6.61, 4.86, 24.54], [-2.23, 9.33, 26.19], [-4.28, 8.15, 27.2], [-4.43, 12.3, 7.64], [2.21, 4.46, 6.92], [2.21, 3.23, 9.23], [-0.0, 1.75, 9.29], [0.0, 0.0, 11.49], [2.22, 4.65, 11.49], [2.22, 3.19, 13.71], [0.0, 1.73, 13.71], [0.0, 0.0, 15.92], [2.22, 4.65, 15.92], [2.22, 3.19, 18.14], [0.0, 1.73, 18.14], [0.0, 0.0, 20.35], [2.22, 4.65, 20.35], [-6.61, 9.56, 22.58], [-0.0, 1.74, 22.59], [4.36, 6.42, 24.83], [2.23, 4.62, 24.82], [-6.58, 9.48, 26.99], [0.15, 1.52, 27.19], [-0.0, 5.92, 7.64], [-2.22, 4.46, 6.92], [-2.22, 3.23, 9.23], [-0.0, 8.13, 9.29], [0.0, 6.38, 11.49], [-2.22, 4.65, 11.49], [-2.22, 3.19, 13.71], [0.0, 8.11, 13.71], [0.0, 6.38, 15.92], [-2.22, 4.65, 15.92], [-2.22, 3.19, 18.14], [0.0, 8.11, 18.14], [0.0, 6.38, 20.35], [-2.22, 4.65, 20.35], [-2.23, 3.19, 22.58], [0.01, 8.08, 22.55], [-0.02, 6.31, 24.74], [-2.19, 4.56, 24.86], [-2.21, 2.87, 26.91], [-0.16, 8.04, 26.89], [-2.38, 2.75, 49.05], [-4.57, 6.72, 48.05], [-3.32, 3.4, 47.7], [-2.55, 5.24, 47.84], [-2.43, 2.77, 46.24], [-4.7, 4.4, 46.37], [-2.35, 5.09, 44.82], [-5.58, 5.03, 44.85], [-0.22, 3.56, 44.82], [-4.6, 4.33, 43.41], [-2.39, 2.74, 43.39], [-4.56, 6.66, 41.94], [-3.39, 3.38, 41.94], [-2.43, 5.15, 41.94], [-2.39, 2.74, 40.5], [-4.61, 4.34, 40.48], [-2.34, 5.07, 39.03], [-5.61, 4.98, 39.03], [-0.22, 3.55, 39.03], [-4.6, 4.33, 37.59], [-2.39, 2.74, 37.56], [-4.56, 6.66, 36.12], [-3.39, 3.38, 36.12], [-2.43, 5.15, 36.12], [-2.36, 2.71, 34.7], [-4.56, 4.31, 34.61], [-2.35, 5.06, 33.25], [-5.61, 5.02, 33.21], [-0.15, 3.51, 33.22], [-4.7, 4.31, 31.67], [-2.34, 2.74, 31.77], [-4.51, 6.76, 30.33], [-3.35, 3.41, 30.42], [-2.54, 5.26, 30.37], [-2.46, 3.07, 28.86], [-6.81, 5.94, 49.05], [-0.14, 3.53, 48.05], [-7.75, 6.59, 47.7], [-6.98, 8.43, 47.84], [-6.86, 5.96, 46.24], [-0.27, 1.21, 46.37], [-6.78, 8.28, 44.82], [-1.15, 1.84, 44.85], [-4.65, 6.75, 44.82], [-0.17, 1.14, 43.41], [-6.82, 5.93, 43.39], [-0.13, 3.47, 41.94], [-7.82, 6.58, 41.94], [-6.86, 8.34, 41.94], [-6.82, 5.93, 40.5], [-0.17, 1.15, 40.48], [-6.77, 8.26, 39.03], [-1.18, 1.79, 39.03], [-4.65, 6.74, 39.03], [-0.17, 1.14, 37.59], [-6.82, 5.93, 37.56], [-0.13, 3.47, 36.12], [-7.82, 6.58, 36.12], [-6.86, 8.34, 36.12], [-6.77, 5.9, 34.71], [-0.13, 1.1, 34.62], [-6.74, 8.24, 33.2], [-1.11, 1.77, 33.16], [-4.61, 6.71, 33.17], [-0.19, 1.12, 31.71], [-6.87, 5.89, 31.86], [-0.12, 3.32, 30.06], [-7.61, 6.48, 30.25], [-6.76, 8.24, 30.31], [-6.51, 5.69, 29.12], [-0.17, 5.94, 49.05], [-2.35, 9.91, 48.05], [-1.11, 6.59, 47.7], [-0.34, 8.43, 47.84], [-0.22, 5.96, 46.24], [-2.48, 7.59, 46.37], [-0.13, 8.28, 44.82], [-3.36, 8.22, 44.85], [2.0, 6.75, 44.82], [-2.39, 7.52, 43.41], [-0.17, 5.93, 43.39], [-2.34, 9.86, 41.94], [-1.18, 6.58, 41.94], [-0.22, 8.34, 41.94], [-0.17, 5.93, 40.5], [-2.39, 7.53, 40.48], [-0.13, 8.26, 39.03], [-3.39, 8.17, 39.03], [2.0, 6.74, 39.03], [-2.39, 7.52, 37.59], [-0.17, 5.93, 37.56], [-2.34, 9.86, 36.12], [-1.18, 6.58, 36.12], [-0.22, 8.34, 36.12], [-0.13, 5.87, 34.71], [-2.36, 7.48, 34.61], [-0.11, 8.27, 33.24], [-3.37, 8.23, 33.16], [2.03, 6.7, 33.25], [-2.36, 7.6, 31.74], [-0.21, 5.92, 31.93], [-2.4, 9.7, 30.02], [-1.03, 6.5, 30.39], [-0.21, 8.33, 30.22], [-0.12, 5.66, 29.14], [-4.6, 9.13, 49.05], [2.08, 6.72, 48.05], [-5.54, 9.78, 47.7], [-4.77, 11.62, 47.84], [-4.65, 9.15, 46.24], [1.95, 4.4, 46.37], [-4.56, 11.47, 44.82], [1.07, 5.03, 44.85], [-2.43, 9.94, 44.82], [2.04, 4.33, 43.41], [-4.61, 9.12, 43.39], [2.09, 6.66, 41.94], [-5.61, 9.77, 41.94], [-4.65, 11.53, 41.94], [-4.6, 9.12, 40.5], [2.04, 4.34, 40.48], [-4.56, 11.45, 39.03], [1.04, 4.98, 39.03], [-2.43, 9.93, 39.03], [2.04, 4.33, 37.59], [-4.61, 9.12, 37.56], [2.09, 6.66, 36.12], [-5.61, 9.77, 36.12], [-4.65, 11.53, 36.12], [-4.61, 9.09, 34.68], [2.08, 4.3, 34.63], [-4.55, 11.43, 33.2], [1.0, 5.04, 33.3], [-2.41, 9.92, 33.29], [1.97, 4.37, 31.69], [-4.55, 9.12, 31.63], [2.18, 6.61, 29.07], [-5.8, 9.99, 30.4], [-4.6, 11.51, 30.18], [2.35, 3.96, 28.72]], "largest_force_eV_per_A": 0.026}, "notes_on_the_results": {"warnings": ["In the slab of KNbO₃, the elements' potentials have shifted from the bulk's by amounts that differ by 0.35 eV, and their mean places its edges.", "KNbO₃'s bare levels, and so the dipole, are those of its partly filled plane, and may be far from a real surface's. So may the line-up, where the crystals hardly bond.", "The joined cell has rearranged, moving an atom of O in KNbO₃ by 2.3 Å, and another search could end elsewhere.", "Alone, the slab of KNbO₃ has rearranged, moving an atom of K by 2.0 Å. Its bare levels are that slab's, and the work is measured against it."]}, "run_times": ["structure search with the learned potential PET-MAD and D3 (200 atoms): 594 s on 16 vCPUs (Intel Xeon).", "r²SCAN+rVV10 potentials and edges of a bulk crystal in our DFT code, 2 runs (4 to 5 atoms): 5 to 8 s each on 16 vCPUs (AMD EPYC, Intel Xeon).", "HSE06 band edges of a bulk crystal in our DFT code, 2 runs (4 to 5 atoms): 6 to 8 s each on 16 vCPUs (AMD EPYC).", "r²SCAN+rVV10 relaxation of a slab in our DFT code, 5 runs (60 to 200 atoms): 24 to 1,615 s each on 16 vCPUs (AMD EPYC, Intel Xeon).", "r²SCAN+rVV10 single point of a slab in our DFT code, 5 runs (60 to 200 atoms): 47 to 745 s each on 16 vCPUs (AMD EPYC, Intel Xeon)."]}